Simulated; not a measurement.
{"formula": "FrCuPuS3", "space_group": "Cmcm", "property": "Bader charges", "method": {"name": "r²SCAN+rVV10, with Bader's analysis of the density", "program": "our DFT code", "known_error": "In our tests on over 100 crystals, our DFT code's and VASP's mean charges of an element differed by 0.01 e in the median, and by about 0.3 e at most, in perchlorates, where our DFT code's match a calculation with all the electrons."}, "notes": ["A Bader charge is not an oxidation state: in a salt it's usually smaller, and in an alloy it also counts how the atoms share the space.", "Our own script averages the atoms' charges, and gives any maximum of the density on a bond between two like atoms of a non-metal or metalloid to those atoms.", "The values leave out spin–orbit coupling.", "The remaining notes are on the crystal's structure and ground state.", "Nearly all the compounds of Fr from which the hull is built are copies of like elements' compounds, so a missing competing phase is likelier than usual.", "A partly filled 5f shell has several states in r²SCAN, and a calculation can end in one that is up to 0.1 eV per atom above the lowest, with another gap and another ranking of the magnetic orders.", "r²SCAN puts the filled 5f levels of plutonium too high and the empty ones too low, so the real gap may be much wider than r²SCAN's.", "r²SCAN+rVV10 can choose the wrong magnetic order, or give one to a crystal that really has none."], "caution": "The crystal's structure or ground state is in some doubt; see the notes after the results.", "structure": {"cell": {"a": 4.007, "b": 15.414, "c": 10.302}, "sites": [["Fr", "4c", 0, 0.26, 0.25], ["Cu", "4c", 0, 0.5351, 0.25], ["Pu", "4a", 0, 0, 0], ["S", "4c", 0, 0.9504, 0.25], ["S", "8f", 0, 0.3893, 0.5588]], "relaxed_in": "r²SCAN+rVV10", "starting_structure": "a guess, made by putting other elements into another crystal's structure, with its cell estimated from like compounds, by learned potentials and a fit to DFT's volumes"}, "values": {"mean_charges_e": {"Fr": 0.83, "Cu": 0.49, "Pu": 1.9, "S": -1.07}, "mean_basin_volumes_Å3": {"Fr": 40.1, "Cu": 13.4, "Pu": 18.5, "S": 29.0}}, "ground_state": {"method": "r²SCAN+rVV10", "program": "our DFT code", "energy_above_hull_meV_per_atom": 0, "magnetic_order": "ferromagnetic", "kind_of_order_is_decided_in_this_method": false}, "notes_on_the_results": {"notes": ["The remaining notes are on the crystal's structure and ground state.", "The ground state's moments on plutonium are the spins alone, without the orbital moments that spin–orbit coupling brings. The real moments on plutonium, and their order, may be quite different, or they may vanish.", "The magnetic order is undecided, since the lowest states are too close to rank with confidence."]}, "run_times": {"this_property": ["Our DFT code, r²SCAN+rVV10 single point with Bader charges (12 atoms, 120 k-points, spin-polarised): 4.1 min on 16 vCPUs (Intel Xeon)."]}}